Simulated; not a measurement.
{"property": "how strain changes a point defect's energies", "host": "polar orthorhombic HfO2", "formula": "HfO2", "defect": "La on a site of Hf paired with Y on a site of Hf", "symbol": "La_Hf–Y_Hf", "method": "Plane-wave PAW DFT, in a supercell of 144 sites with one k-point away from Γ, Gaussian smearing of 0.01 eV and no symmetry, at 0 K and without vibrations, dispersion or spin–orbit coupling. Each charge starts from its own lowest site, structure and spin, which a search of many sites, rebonded shapes and random moves had found in r²SCAN and HSE06, without strain and with an older build. HSE06 relaxed the atoms to 0.005 eV/Å without strain, and to 0.01 at each strain of the series. DD-r²SCAN and r²SCAN each moved the atoms again, without strain. Each method has its own lattice and elastic constants, and its cutoff's middle is 510 eV in HSE06, 570 eV in DD-r²SCAN and 570 eV in r²SCAN. DD-r²SCAN is a dielectric-dependent global hybrid on r²SCAN, whose 21.2% of exact exchange is the inverse of r²SCAN's optical permittivity. Each relaxed cell was searched for lower electronic states. A strained one starts from the unstrained structure and magnetic order, so another form may come lower under strain. Dipoles come from the stress less the perfect supercell's, averaged over the defect's own symmetry. Charged formation energies have Kumagai and Oba's correction, with r²SCAN's static permittivity and its slope in the strain. Their dipoles take the band edge's own slope, in place of the program's estimated offset.", "known_error": "Against measurements, and as a share of their mean size, HSE06 missed the volumes of 12 dopants in Si, Ge, GaAs and diamond by 20% on average, the pressure shifts of 16 levels in Si, Ge, GaAs and InP by 19%, and the traceless dipoles of 6 defects in Si and diamond by 26%, with every clear sign right. Most of those levels' shifts are largely the band's own. No other host was checked, and so no oxide or nitride.", "definitions": "Strain and stress are positive in tension. The conventional cell's a lies along x and its b in the plane of x and y, and tensors are listed as xx, yy, zz, yz, xz and xy. The elastic dipole is minus the formation energy's slope in the strain, with the atoms' chemical potentials fixed. The relaxation volume is that energy's slope in the pressure, where 1 Å³ is 6.24 meV/GPa. It's the crystal's change of volume at a fixed number of sites. An atom's listed neighbours are only its nearest, and may leave out bonds that are over about a tenth longer. A charged defect's values depend on where its electrons go, and have the Fermi level tied to the valence band's top unless they name the conduction band. Where a strain splits either edge, dipoles and slopes take its mean, while the series takes the highest valence state and the lowest conduction one. Under biaxial strain the crystal is a film on the named plane with a free face, and under uniaxial stress a bar along the named direction with free sides, both by linear elasticity. The values hold only for the printed form and its copies under the host's symmetry. Any form on an unlike site or along an unlike bond wasn't strained, though it can lie close in energy and have slopes of the other sign.", "notes": ["At the charge -2: In the search this pair lay above its separated parts at every Fermi level, so it isn't bound, and would last only while they can't move.", "By the search it can also take the charge +1 and +2, at which it wasn't strained."], "host_crystal": {"space_group": "Pca2_1", "a_b_c_Å": {"HSE06": [5.245, 5.034, 5.061], "DD-r²SCAN": [5.226, 5.017, 5.043], "r²SCAN": [5.246, 5.03, 5.059]}, "volume_per_atom_Å3": {"HSE06": 11.14, "DD-r²SCAN": 11.02, "r²SCAN": 11.12}, "bulk_modulus_GPa": {"HSE06": 222, "DD-r²SCAN": 235, "r²SCAN": 223}, "elastic_constants_in_HSE06_GPa": {"C11": 384, "C12": 146, "C13": 108, "C22": 425, "C23": 134, "C33": 416, "C44": 100, "C55": 93, "C66": 137}, "band_gap_eV": {"HSE06": 6.09, "DD-r²SCAN": 6.9, "r²SCAN": 4.94}, "gap_under_pressure_meV_per_GPa": {"HSE06": 8.8, "DD-r²SCAN": 11.3, "r²SCAN": 11.1}, "dipole_to_add_per_unit_charge_for_the_conduction_band_in_HSE06_eV": [-0.1, 2.9, 3.4, 0.0, 0.0, 0.0]}, "states": [{"charge": 0, "net_spin_μB": 0, "structure_in_HSE06": {"point_group_within_0.1_Å": "1", "in_words": "One Y has 7 O at 2.11 to 2.35 Å, and lies 0.23 Å from a site of Hf, which in the perfect crystal has 7 neighbours at a mean 2.15 Å. One La has 6 O at 2.30 to 2.47 Å, 1 O at 2.69 Å and 1 O at 2.86 Å, and lies 0.25 Å from a site of Hf, which in the perfect crystal has 7 neighbours at a mean 2.15 Å. The host's other largest moves are O by 0.93 Å, Hf by 0.55 Å and O by 0.38 Å.", "nearest_atoms_Å": ["La 0.03 -1.25 1.36", "Y -0.03 1.25 -1.36", "O 0.72 -0.64 -1.90", "O 1.51 2.31 -2.53", "O -1.30 2.70 -2.47", "O -1.06 1.08 0.62", "O 1.31 2.29 0.13", "O -1.94 0.16 -1.97", "O -1.32 -2.55 2.70", "O 1.97 -0.32 0.50", "O -1.29 2.46 0.22", "O 0.79 -0.38 3.40", "O -1.50 -2.55 0.00", "O 1.31 -2.88 0.05", "O 1.42 -2.82 2.67", "O -1.77 0.09 3.13", "Hf -2.85 1.04 1.69", "O -4.32 -0.24 2.94"]}, "Bader_charges_and_volumes_in_HSE06": "Y +2.25 e and 11.4 Å³; La +2.20 e and 16.9 Å³; the perfect host's Hf +2.78 e and 9.7 Å³; the perfect host's O -1.39 e and 11.9 Å³", "elastic_dipole_eV": {"HSE06": [24.4, 28.3, 32.0, 4.7, 0.3, 3.1], "DD-r²SCAN": [26.2, 29.3, 32.7, 4.9, 0.2, 3.1], "r²SCAN": [25.3, 28.4, 31.8, 4.6, 0.4, 3.0]}, "relaxation_volume_Å3": {"HSE06": 20.3, "DD-r²SCAN": 20.0, "r²SCAN": 20.5}, "slopes_of_the_formation_energy": {"meV_per_%_of_biaxial_strain": {"(0 0 1)": {"HSE06": -341, "DD-r²SCAN": -359, "r²SCAN": -346}}, "meV_per_%_of_strain_under_uniaxial_stress": {"[1 0 0]": {"HSE06": -109, "DD-r²SCAN": -115, "r²SCAN": -112}}}}, {"charge": -2, "net_spin_μB": 0, "structure_in_HSE06": {"point_group_within_0.1_Å": "1", "in_words": "One Y has 7 O at 2.19 to 2.32 Å, and lies on a site of Hf, which in the perfect crystal has 7 neighbours at a mean 2.15 Å. One La has 7 O at 2.22 to 2.46 Å and 1 O at 2.89 Å, and lies 0.15 Å from a site of Hf, which in the perfect crystal has 7 neighbours at a mean 2.15 Å. The host's other largest moves are O by 0.32 Å and O by 0.30 Å.", "nearest_atoms_Å": ["Y -1.41 -0.04 1.25", "La 1.41 0.04 -1.25", "O -0.41 1.65 0.30", "O 0.53 1.84 -2.21", "O 0.02 -1.11 2.58", "O -3.24 0.99 0.44", "O 0.07 -1.26 0.03", "O -2.02 0.96 3.20", "O -2.60 -1.51 -0.08", "O -2.71 -1.46 2.55", "O 3.39 1.01 -2.12", "O 2.13 0.97 0.81", "O 2.67 -1.54 -2.63", "O -0.19 -1.18 -2.64", "O 2.83 -1.49 0.06"]}, "Bader_charges_and_volumes_in_HSE06": "Y +2.26 e and 11.4 Å³; La +2.18 e and 15.9 Å³", "elastic_dipole_eV": {"HSE06": [23.8, 36.3, 33.5, -5.2, 0.3, -0.2], "DD-r²SCAN": [26.3, 38.6, 35.3, -5.4, 0.3, -0.3], "r²SCAN": [24.9, 36.8, 34.1, -5.1, 0.2, -0.3]}, "relaxation_volume_Å3": {"HSE06": 22.2, "DD-r²SCAN": 22.6, "r²SCAN": 22.7}, "relaxation_volume_with_the_Fermi_level_at_the_conduction_band_Å3": {"HSE06": 19.4, "DD-r²SCAN": 18.9, "r²SCAN": 19.2}, "slopes_of_the_formation_energy": {"meV_per_%_of_biaxial_strain": {"(0 0 1)": {"HSE06": -406, "DD-r²SCAN": -437, "r²SCAN": -413}}, "meV_per_%_of_strain_under_uniaxial_stress": {"[1 0 0]": {"HSE06": -77, "DD-r²SCAN": -83, "r²SCAN": -79}}}}], "levels": [{"transition": "(0/-2)", "notes": ["These charges' lowest forms are different centres, on unlike sites, along unlike axes or with their parts exchanged. So this level and its shifts hold only if the defect can move from one to the other."], "above_the_valence_band_eV": {"HSE06": 1.11, "DD-r²SCAN": 1.43, "r²SCAN": 0.28}, "growth_of_its_distance_from_the_valence_band_meV_per_GPa": {"HSE06": 6, "DD-r²SCAN": 8, "r²SCAN": 7}, "growth_of_its_distance_from_the_conduction_band_meV_per_GPa": {"HSE06": 3, "DD-r²SCAN": 3, "r²SCAN": 4}}], "agreement_of_the_methods": "Each of the defect's volumes and slopes has 3 methods. Of the 9 that aren't close to zero, they agree on every sign, and their range is a median 5% of the largest size. They agree on the order of the charges' volumes.", "series_in_HSE06": {"hydrostatic_pressure": {"volume_change_%": [-1.5, 0.0, 1.5], "pressure_GPa": [3.48, 0.0, -3.15], "band_gap_eV": [6.121, 6.085, 6.062], "charge_0": {"change_in_formation_energy_meV": [425, 0, -417], "mean_distance_from_Y_to_its_7_nearest_O_Å": [2.226, 2.237, 2.25], "mean_distance_from_La_to_its_6_nearest_O_Å": [2.375, 2.383, 2.391]}, "charge_-2": {"change_in_formation_energy_meV": [475, 0, -451], "mean_distance_from_Y_to_its_7_nearest_O_Å": [2.25, 2.262, 2.275], "mean_distance_from_La_to_its_7_nearest_O_Å": [2.358, 2.37, 2.383]}, "(0/-2)_between_different_centres_above_the_valence_band_eV": [1.131, 1.106, 1.088]}, "biaxial_strain_on_(0 0 1)": {"strain_%": [-2.0, -1.0, 0.0, 1.0, 2.0], "stress_GPa": [-10.51, -5.04, 0.0, 4.52, 8.34], "volume_change_per_unit_strain": 1.42, "band_gap_eV": [6.093, 6.098, 6.085, 6.081, 6.102], "rise_of_the_valence_top_beyond_its_mean_slope_meV": [17, -2, 0, -3, -18], "charge_0": {"change_in_formation_energy_meV": [684, 343, 0, -335, -649], "mean_distance_from_Y_to_its_7_nearest_O_Å": [2.215, 2.226, 2.237, 2.249, 2.263], "mean_distance_from_La_to_its_6_nearest_O_Å": [2.367, 2.375, 2.383, 2.391, 2.398]}, "charge_-2": {"change_in_formation_energy_meV": [778, 413, 0, -400, -761], "mean_distance_from_Y_to_its_7_nearest_O_Å": [2.242, 2.252, 2.262, 2.274, 2.285], "mean_distance_from_La_to_its_7_nearest_O_Å": [2.352, 2.361, 2.37, 2.381, 2.393]}, "(0/-2)_between_different_centres_above_the_valence_band_eV": [1.152, 1.141, 1.106, 1.073, 1.049]}, "uniaxial_stress_along_[1 0 0]": {"strain_%": [-1.0, 0.0, 1.0], "stress_GPa": [-3.36, 0.0, 3.11], "volume_change_per_unit_strain": 0.54, "band_gap_eV": [6.071, 6.085, 6.102], "charge_0": {"change_in_formation_energy_meV": [108, 0, -108], "mean_distance_from_Y_to_its_7_nearest_O_Å": [2.234, 2.237, 2.241], "mean_distance_from_La_to_its_6_nearest_O_Å": [2.381, 2.383, 2.386]}, "charge_-2": {"change_in_formation_energy_meV": [78, 0, -74], "mean_distance_from_Y_to_its_7_nearest_O_Å": [2.258, 2.262, 2.266], "mean_distance_from_La_to_its_7_nearest_O_Å": [2.367, 2.37, 2.374]}, "(0/-2)_between_different_centres_above_the_valence_band_eV": [1.091, 1.106, 1.122]}}, "run_times": ["HSE06 relaxation and search for lower states of the perfect supercell, in the DFT code (144 atoms): 43 s on one H200.", "HSE06 relaxation and search for lower states, in the DFT code, 2 runs (144 atoms): 43 to 44 s each on one H100.", "HSE06 relaxations and searches for lower states under strain of the perfect supercell, in the DFT code, 3 runs (144 atoms): 71 to 142 s each on one H200.", "HSE06 relaxations and searches for lower states under strain, in the DFT code, 2 runs (144 atoms): 275 to 298 s each on one H100.", "DD-r²SCAN relaxation and search for lower states of the perfect supercell, in the DFT code (144 atoms): 57 s on one H100.", "DD-r²SCAN relaxation and search for lower states, in the DFT code, 2 runs (144 atoms): 57 to 60 s each on one H100.", "r²SCAN relaxation and search for lower states of the perfect supercell, in the DFT code (144 atoms): 171 s on 16 vCPUs (AMD EPYC).", "r²SCAN relaxation and search for lower states, in the DFT code, 2 runs (144 atoms): 259 to 265 s each on 16 vCPUs (AMD EPYC 9755, Intel Xeon 6975P-C)."]}